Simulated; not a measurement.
{"series": "Selective deposition: each precursor on a layer of hexyne [3-hexyne] on bare W(110)", "what_changes": "the precursor", "about": "These values are gathered from the members' own records, and the series may have further members that aren't given here. A pair of members is compared in the methods that have both. The methods disagree on it if two put it in opposite orders, each by more than any stated margin, and it's otherwise too close to tell if one is within that margin. Signs are counted likewise. A percentage is null where the mean size is within the margin. Agreement between methods doesn't show that they're right.", "quantities": [{"quantity": "the whole precursor's adsorption energy on the full layer, in eV", "methods_and_checks": ["Plane-wave PAW DFT on slabs in the DFT code. Learned potentials proposed the structures, r²SCAN+rVV10 converged them, and any other method is a single point on those. Energies have no zero-point terms. Each member has the fastest of its searched reactions, by transition-state theory at 250 °C and 10 Pa, so the sort can change along the series. A product can fall back until its by-product leaves, or until a further step uses it up, which is assumed to take a second. An H atom that splits off an arriving molecule on a metal is assumed not to return. The layer is one packing in a small periodic cell, on an ideal slab, and a missing molecule repeats in every cell. A real layer has a range of gaps, and boundaries and dirt, and can spread aside to make room. A co-reactant can also change it, as by hydrolysing a silane's remaining ligands. So these numbers don't say whether a real film grows. No barrier in a layer has been checked against a measurement. Forty cases on layers were searched again, from another seed and with twice the effort. In r²SCAN+rVV10, 76 bound states moved by 0.06 eV on average (5% of the binding), and three were lower by 0.2 to 0.9 eV. 126 reactions' tops moved by 0.15 eV (13% of their mean distance from the gas's level): 12 were lower by 0.2 to 1.3 eV, and 14 higher by 0.2 to 1.0. So the fastest rate at 250 °C moved over a hundredfold on 17 of 75 faces. Both searches share their potentials and their rules for sites, and can miss the same path. These are calculated steps on ideal slabs, and no forecast of whether or where a film grows, even where the methods agree. A rule that we built on such steps called 22 of 50 published cases of selective deposition rightly (44%), where always saying “no selectivity” gets 25."], "members": [{"member": "Hf(MeCp)₂Me(OMe) [methoxo(methyl)bis(methylcyclopentadienyl)hafnium]", "r²SCAN+rVV10": -0.74, "rev-vdW-DF2": -0.63, "optB88-vdW": -0.92}, {"member": "Hf(NEtMe)₄ [tetrakis(ethylmethylamido)hafnium]", "r²SCAN+rVV10": -0.85, "rev-vdW-DF2": -0.72, "optB88-vdW": -1.06}, {"member": "Hf(NMe₂)₄ [tetrakis(dimethylamido)hafnium]", "r²SCAN+rVV10": -0.74, "rev-vdW-DF2": -0.62, "optB88-vdW": -0.92}, {"member": "Hf(OtBu)₄ [tetrakis(tert-butoxo)hafnium]", "r²SCAN+rVV10": -0.86, "rev-vdW-DF2": -0.72, "optB88-vdW": -1.13}, {"member": "HfCl₄ [hafnium tetrachloride]", "r²SCAN+rVV10": -0.48, "rev-vdW-DF2": -0.4, "optB88-vdW": -0.58}, {"member": "HfCp(NMe₂)₃ [(cyclopentadienyl)tris(dimethylamido)hafnium]", "r²SCAN+rVV10": -0.83, "rev-vdW-DF2": -0.71, "optB88-vdW": -1.0}, {"member": "HfCp₂Me₂ [bis(cyclopentadienyl)dimethylhafnium]", "r²SCAN+rVV10": -0.63, "rev-vdW-DF2": -0.52, "optB88-vdW": -0.76}, {"member": "HfI₄ [hafnium tetraiodide]", "r²SCAN+rVV10": -0.6, "rev-vdW-DF2": -0.52, "optB88-vdW": -0.73}, {"member": "Mo(NtBu)₂(NMe₂)₂ [bis(tert-butylimido)bis(dimethylamido)molybdenum]", "r²SCAN+rVV10": -0.86, "rev-vdW-DF2": -0.72, "optB88-vdW": -1.08}, {"member": "Mo(PhEt)₂ [bis(ethylbenzene)molybdenum]", "r²SCAN+rVV10": -0.85, "rev-vdW-DF2": -0.76, "optB88-vdW": -1.08}, {"member": "MoF₆ [molybdenum hexafluoride]", "note": "It's held by a transfer of charge, with no bond, and so this depends on its coverage.", "r²SCAN+rVV10": -1.33, "rev-vdW-DF2": -1.1, "optB88-vdW": -1.3}, {"member": "MoOCl₄ [tetrachlorooxomolybdenum]", "note": "It's held by a transfer of charge, with no bond, and so this depends on its coverage.", "r²SCAN+rVV10": -1.75, "rev-vdW-DF2": -1.41, "optB88-vdW": -1.65}, {"member": "MoO₂Cl₂ [dichlorodioxomolybdenum]", "r²SCAN+rVV10": -0.61, "rev-vdW-DF2": -0.51, "optB88-vdW": -0.68}, {"member": "Ru(EtCp)₂ [bis(ethylcyclopentadienyl)ruthenium]", "r²SCAN+rVV10": -0.75, "rev-vdW-DF2": -0.67, "optB88-vdW": -0.96}, {"member": "Ru(tmm)(CO)₃ [tricarbonyl(trimethylenemethane)ruthenium]", "r²SCAN+rVV10": -0.5, "rev-vdW-DF2": -0.41, "optB88-vdW": -0.6}]}, {"quantity": "the energy of the fastest reaction's top on the full layer, from the reactants, in eV"}, {"quantity": "the whole precursor's adsorption energy on the layer with one molecule missing, in eV", "methods_and_checks": ["Plane-wave PAW DFT on slabs in the DFT code. Learned potentials proposed the structures, r²SCAN+rVV10 converged them, and any other method is a single point on those. Energies have no zero-point terms. Each member has the fastest of its searched reactions, by transition-state theory at 250 °C and 10 Pa, so the sort can change along the series. A product can fall back until its by-product leaves, or until a further step uses it up, which is assumed to take a second. An H atom that splits off an arriving molecule on a metal is assumed not to return. The layer is one packing in a small periodic cell, on an ideal slab, and a missing molecule repeats in every cell. A real layer has a range of gaps, and boundaries and dirt, and can spread aside to make room. A co-reactant can also change it, as by hydrolysing a silane's remaining ligands. So these numbers don't say whether a real film grows. No barrier in a layer has been checked against a measurement. Forty cases on layers were searched again, from another seed and with twice the effort. In r²SCAN+rVV10, 76 bound states moved by 0.06 eV on average (5% of the binding), and three were lower by 0.2 to 0.9 eV. 126 reactions' tops moved by 0.15 eV (13% of their mean distance from the gas's level): 12 were lower by 0.2 to 1.3 eV, and 14 higher by 0.2 to 1.0. So the fastest rate at 250 °C moved over a hundredfold on 17 of 75 faces. Both searches share their potentials and their rules for sites, and can miss the same path. These are calculated steps on ideal slabs, and no forecast of whether or where a film grows, even where the methods agree. A rule that we built on such steps called 22 of 50 published cases of selective deposition rightly (44%), where always saying “no selectivity” gets 25."], "members": [{"member": "Hf(MeCp)₂Me(OMe) [methoxo(methyl)bis(methylcyclopentadienyl)hafnium]", "r²SCAN+rVV10": -0.97, "rev-vdW-DF2": -0.83, "optB88-vdW": -1.16}, {"member": "Hf(NEtMe)₄ [tetrakis(ethylmethylamido)hafnium]", "r²SCAN+rVV10": -1.0, "rev-vdW-DF2": -0.85, "optB88-vdW": -1.23}, {"member": "Hf(NMe₂)₄ [tetrakis(dimethylamido)hafnium]", "r²SCAN+rVV10": -0.89, "rev-vdW-DF2": -0.73, "optB88-vdW": -1.06}, {"member": "Hf(OtBu)₄ [tetrakis(tert-butoxo)hafnium]", "r²SCAN+rVV10": -1.07, "rev-vdW-DF2": -0.88, "optB88-vdW": -1.37}, {"member": "HfCl₄ [hafnium tetrachloride]", "r²SCAN+rVV10": -0.62, "rev-vdW-DF2": -0.53, "optB88-vdW": -0.73}, {"member": "HfCp(NMe₂)₃ [(cyclopentadienyl)tris(dimethylamido)hafnium]", "r²SCAN+rVV10": -1.42, "rev-vdW-DF2": -1.03, "optB88-vdW": -1.12}, {"member": "HfCp₂Me₂ [bis(cyclopentadienyl)dimethylhafnium]", "r²SCAN+rVV10": -0.81, "rev-vdW-DF2": -0.67, "optB88-vdW": -0.94}, {"member": "HfI₄ [hafnium tetraiodide]", "r²SCAN+rVV10": -0.88, "rev-vdW-DF2": -0.74, "optB88-vdW": -0.96}, {"member": "Mo(NtBu)₂(NMe₂)₂ [bis(tert-butylimido)bis(dimethylamido)molybdenum]", "r²SCAN+rVV10": -0.94, "rev-vdW-DF2": -0.78, "optB88-vdW": -1.16}, {"member": "Mo(PhEt)₂ [bis(ethylbenzene)molybdenum]", "r²SCAN+rVV10": -1.06, "rev-vdW-DF2": -0.93, "optB88-vdW": -1.28}, {"member": "MoF₆ [molybdenum hexafluoride]", "r²SCAN+rVV10": -3.46, "rev-vdW-DF2": -2.57, "optB88-vdW": -2.95}, {"member": "MoOCl₄ [tetrachlorooxomolybdenum]", "r²SCAN+rVV10": -3.29, "rev-vdW-DF2": -2.8, "optB88-vdW": -2.97}, {"member": "MoO₂Cl₂ [dichlorodioxomolybdenum]", "r²SCAN+rVV10": -4.78, "rev-vdW-DF2": -4.27, "optB88-vdW": -4.31}, {"member": "Ru(EtCp)₂ [bis(ethylcyclopentadienyl)ruthenium]", "r²SCAN+rVV10": -0.89, "rev-vdW-DF2": -0.77, "optB88-vdW": -1.07}, {"member": "Ru(tmm)(CO)₃ [tricarbonyl(trimethylenemethane)ruthenium]", "r²SCAN+rVV10": -1.06, "rev-vdW-DF2": -0.76, "optB88-vdW": -0.84}]}, {"quantity": "the energy of the fastest reaction's top on the layer with one molecule missing, from the reactants, in eV"}]}